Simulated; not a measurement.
{"film": "amorphous In–Ga oxide (In:Ga = 3:1)", "defect": "one H in an oxygen vacancy", "series": "Single H atoms in oxygen vacancies in amorphous In–Ga oxide (In:Ga = 3:1), from site to site", "method": "Plane-wave PAW DFT in our DFT code, at the one k-point (¼, ¼, ¼) and at the film's own fixed lattice. r²SCAN found the structures, with the middle of a smooth cutoff at 330 eV in the searches and then at 540 eV. HSE06, DD-PBE0 and HISS are single points at those structures, at 510 eV. DD-PBE0 has 1/ε∞ = 0.255 of exact exchange, by the film's calculated ε∞, and HISS is a double range-separated hybrid. An even number of electrons was relaxed without spin, and then tested for a lower magnetic state in r²SCAN, but in the hybrids only at saddles with a narrow gap. \"HSE06, relaxed\" is no single point, but has each structure converged again in HSE06. At each charge DFT relaxed starting structures about the site, and for a full shell that stayed there a learned potential proposed more. The lowest form at the site was taken, which needn't be the lowest in the cell. Where hops were searched, it then settled, step by step, into any lower minimum that it reaches with its electrons kept, either over less than 0.2 eV or, if that minimum is no hop away, by a way no higher than its lowest hop. Values are for the settled form unless they say otherwise. Only forms with the H on metal were searched, and a hydroxyl beside trapped electrons may lie lower. Further electrons count as the defect's if a metal within 4.2 Å of the H has a good share of them, so their trap may be a new bond beside it. Some starts at −1 moved metals or an O by 1 to 3 Å to make room for one, and how fast such a form arises is unknown. The learned potential followed up only the first round of those starts, and only where that gave a new or lower form. A hop moves an O or H by over 1.5 Å to another site, or changes what an H is bonded to. It keeps any trapped electrons at every minimum and saddle on its way, and in r²SCAN has a barrier back of at least 0.15 eV. Its barrier is r²SCAN's highest saddle over the start, with no zero-point energy or correction for images. Where it has several, those within 0.1 eV of that one were tested too, and some lower ones, as where its prefactor is large. Its rate adds the waiting time over any of them that lengthens the wait by a quarter or more in some method. An untested one may still be the slowest. A rate is along that one way, and counts no time in any minimum but the start. A hop's end may fall further. A single hop may be undone, so these aren't the activation energies of diffusion. Climbing-image nudged elastic bands (NEBs) ran towards the likeliest neighbouring minima. A saddle was sought at each hump, and any that converged was relaxed down both sides, until saddles, or NEBs with no hump, joined the two ends, or a few rounds had run. The lowest hops found are given, with each sort of end in turn. Rates are from harmonic transition-state theory with quantum modes and no thermal expansion, times Skodje and Truhlar's tunnelling factor for a parabolic barrier. A prefactor is one saddle's rate divided by exp(−barrier/kT), so it includes the zero-point energy, which the barrier leaves out. Every method's rate has r²SCAN's prefactor, in which any other mode within 15 cm⁻¹ of zero counts as 15. The modes are the whole cell's, at the lower cutoff. Structures and charges are r²SCAN's. In, Ga and Zn count as bonded to O within 2.65, 2.35 and 2.5 Å, and to H within 2.45, 2.2 and 2.25. A bond to O is broken or made if it passes that by 0.15 Å on both sides. Coordinates are in Å from the O, the vacant site, the H or the middle of two H.", "film's_making": "The film is modelled by 8 cubic, periodic and stoichiometric cells of 180 atoms, with no surface and no hydrogen of their own. A learned potential cooled each from a melt, at 10 K/ps from 1,900 to 700 K, at no pressure. r²SCAN relaxed the cells to zero pressure, though a cube keeps a shear stress of about 1 GPa, and aged them: it put a vacancy (neutral, and +2) or a proton at each O, or a hydride beside each metal atom, relaxed, undid that and relaxed again, and kept any form that was over 0.04 eV lower with no O–O or metal–metal bond. A wider search can still find lower ones. A sputtered or ALD film isn't made so, and its structure may differ.", "known_errors": "At 34 sites r²SCAN's search was repeated with twice the effort and another seed. Of their 50 lowest barriers, 37 stayed within 0.05 eV. The rest moved by a median of 24%, and three several-fold, mostly as the defect began in another form. At the full cutoff and with opposite finite differences, 12 hops' r²SCAN prefactors moved by 0.08 of a decade (root mean square; 20%), but the harmonic approximation itself wasn't tested. Converged again in cells eight times as large, in r²SCAN at the lower cutoff, 61 barriers moved by 0.10 eV (root mean square; 12% of their mean), and most where the defect rearranges the film widely. Nine more had saddles whose filled level lay over r²SCAN's conduction edge or within 0.3 eV of it, and at least four of those ionised. Even with their electrons kept at the defect, the nine fell by 25% on average (17% in HSE06 at those structures), and two by over 75%. At the same structures, 31 r²SCAN barriers differed in VASP by 0.05 eV (root mean square; 6%). Against the RPA at the same structures, 36 barriers of defects with H were on average 12% lower in r²SCAN, and 7 to 8% in HSE06 and DD-PBE0, while HISS's scattered by 12%. For 24 of bare vacancies, the root mean square difference was 5% in HSE06 and DD-PBE0, 10% in r²SCAN and 14% in HISS.", "lab_check": "We found no measured barrier or rate that is known to be this defect's, so these values are unchecked. Models of films' anneals and transistors' drift that were built on like calculations have missed their tests against measurements.", "cell": {"atoms": "In54 Ga18 O108", "side_Å": 13.35, "film's_density_g/cm³": 6.51}, "site": "cell 3, site 142 (InGa2), an O that was chosen at random, apart from its cell's others", "charges": [{"charge": "+1", "start": {"vacant_O_site_in_the_perfect_film": {"its_metals_(and_how_many_O_each_has)": "Ga at 1.84 Å (4 O), Ga at 1.88 Å (4 O), In at 2.18 Å (6 O)", "Bader_charge_e": -1.31, "electron's_potential_energy_over_the_mean_at_O_eV": -0.38}, "hydrogen_is": "H on metal", "hydrogen": [{"nearest_O_Å": 2.554, "its_metals": "Ga at 1.61 Å (3 O), In at 2.06 Å (5 O)", "Bader_charge_e": -0.47}]}, "search": "36 relaxations at neighbouring places, 21 NEBs and 28 saddles", "hops": [{"hop": "from H on metal to a hydroxyl", "saddles_on_the_way": 1, "H_moves_Å": [2.32], "film's_change": {"furthest_move": "Ga by 0.46 Å", "bonds_broken": "1 Ga–O", "bonds_made": "1 In–O"}, "saddle": {"its_unstable_mode_moves_most": "H", "hydrogen": [{"nearest_O_Å": 1.408, "next_O_Å": 2.41, "between_those_O_Å": 2.72, "nearest_O's_metals": "Ga at 2.16 Å (5 O), In at 2.21 Å (5 O), In at 2.28 Å (5 O), In at 2.39 Å (6 O)", "its_metals": "Ga at 1.91 Å (3 O), Ga at 2.10 Å (4 O), In at 2.20 Å (5 O)", "Bader_charge_e": -0.04}], "atoms_within_3.5_Å_of_the_moving_H_xyz": "H 0.00 0.00 0.00; O -0.13 0.45 -1.33; Ga -0.32 -0.05 1.88; Ga 1.99 -0.18 0.63; In -1.89 -0.78 -0.82; O 1.81 1.58 0.22; O 2.35 -0.88 -1.22; Ga 0.87 2.36 -1.24; O -2.79 0.80 0.28; O 1.44 0.15 2.56; In 0.80 -1.22 -2.56; O -0.82 1.69 2.28; O -0.73 -2.41 -1.72", "imaginary_wavenumber_cm⁻¹": 1322}, "end": {"hydrogen_is": "a hydroxyl", "hydrogen": [{"nearest_O_Å": 0.975, "next_O_Å": 1.73, "between_those_O_Å": 2.68, "nearest_O's_metals": "In at 2.14 Å (5 O), In at 2.23 Å (6 O), In at 2.26 Å (5 O)", "Bader_charge_e": 0.59}], "trapped_electrons": {"of_the_highest_filled_level": "Ga with 3 O has 24% (and gains 0.82 e), Ga with 4 O has 9% (and gains 0.29 e), In with 5 O has 5% (and gains 0.13 e)", "closest_of_those_metals": "Ga–Ga at 2.55 Å, against 2.80 in the perfect film"}}, "end_over_the_start_eV": {"r²SCAN": 0.32, "HSE06": 0.23, "DD-PBE0": 0.24, "HISS": 0.29, "HSE06, relaxed": 0.26}, "barrier_eV": {"r²SCAN": 1.13, "HSE06": 1.18, "DD-PBE0": 1.19, "HISS": 1.38, "HSE06, relaxed": 1.2}, "barrier's_range_across_methods": {"eV": 0.24, "percent_of_their_mean": 20}, "zero-point_change_eV": -0.09, "rates": {"100 °C": {"prefactor_THz": 530.0, "log10_of_the_rate_per_second": {"r²SCAN": -0.6, "HSE06": -1.2, "DD-PBE0": -1.4, "HISS": -3.9, "HSE06, relaxed": -1.5}, "range_in_decades": 3.3, "H's_rate_over_D's": 4.7}, "250 °C": {"prefactor_THz": 140.0, "log10_of_the_rate_per_second": {"r²SCAN": 3.2, "HSE06": 2.8, "DD-PBE0": 2.7, "HISS": 0.9, "HSE06, relaxed": 2.6}, "range_in_decades": 2.4, "H's_rate_over_D's": 2.4}, "400 °C": {"prefactor_THz": 86.0, "log10_of_the_rate_per_second": {"r²SCAN": 5.5, "HSE06": 5.1, "DD-PBE0": 5.0, "HISS": 3.6, "HSE06, relaxed": 5.0}, "range_in_decades": 1.8, "H's_rate_over_D's": 1.9}}}, {"hop": "from H on metal to a hydroxyl", "saddles_on_the_way": 1, "H_moves_Å": [3.19], "film's_change": {"furthest_move": "In by 0.65 Å", "move_over_0.5_Å": "1 In", "bonds_broken": "2 In–O", "bonds_made": "4 In–O"}, "saddle": {"its_unstable_mode_moves_most": "H", "hydrogen": [{"nearest_O_Å": 1.411, "next_O_Å": 2.41, "between_those_O_Å": 3.07, "nearest_O's_metals": "In at 2.07 Å (6 O), In at 2.12 Å (5 O), In at 2.25 Å (5 O)", "its_metals": "Ga at 1.68 Å (3 O), In at 1.99 Å (5 O)", "Bader_charge_e": -0.05}], "atoms_within_3.5_Å_of_the_moving_H_xyz": "H 0.00 0.00 0.00; O -1.00 0.72 -0.68; Ga 1.27 -0.18 1.08; In 0.10 -0.91 -1.77; O 0.98 1.63 1.48; O -1.01 -2.19 -0.56; In -0.71 2.48 0.47; O 0.43 -1.16 2.44; O 1.66 0.36 -2.53; In -0.37 -2.92 1.25; In -2.82 0.19 -1.53; In -1.35 0.17 2.95; O -2.12 -1.60 2.02; O -2.26 1.70 1.78; O 3.05 -0.52 1.37; O -0.95 0.01 -3.35", "imaginary_wavenumber_cm⁻¹": 1060}, "end": {"hydrogen_is": "a hydroxyl", "hydrogen": [{"nearest_O_Å": 0.974, "next_O_Å": 2.33, "between_those_O_Å": 2.72, "nearest_O's_metals": "In at 2.13 Å (6 O), In at 2.20 Å (5 O), In at 2.30 Å (5 O)", "Bader_charge_e": 0.59}], "trapped_electrons": {"of_the_highest_filled_level": "Ga with 3 O has 21% (and gains 0.77 e), In with 5 O has 10% (and gains 0.33 e)", "closest_of_those_metals": "Ga–In at 2.74 Å, against 3.24 in the perfect film"}}, "end_over_the_start_eV": {"r²SCAN": -0.39, "HSE06": -0.38, "DD-PBE0": -0.37, "HISS": -0.19, "HSE06, relaxed": -0.36}, "barrier_eV": {"r²SCAN": 1.35, "HSE06": 1.37, "DD-PBE0": 1.39, "HISS": 1.56, "HSE06, relaxed": 1.38}, "barrier's_range_across_methods": {"eV": 0.21, "percent_of_their_mean": 15}, "zero-point_change_eV": -0.06, "rates": {"100 °C": {"prefactor_THz": 84.0, "log10_of_the_rate_per_second": {"r²SCAN": -4.3, "HSE06": -4.6, "DD-PBE0": -4.9, "HISS": -7.2, "HSE06, relaxed": -4.7}, "range_in_decades": 2.9, "H's_rate_over_D's": 2.8}, "250 °C": {"prefactor_THz": 39.0, "log10_of_the_rate_per_second": {"r²SCAN": 0.6, "HSE06": 0.4, "DD-PBE0": 0.2, "HISS": -1.5, "HSE06, relaxed": 0.3}, "range_in_decades": 2.1, "H's_rate_over_D's": 1.9}, "400 °C": {"prefactor_THz": 29.0, "log10_of_the_rate_per_second": {"r²SCAN": 3.4, "HSE06": 3.2, "DD-PBE0": 3.0, "HISS": 1.8, "HSE06, relaxed": 3.1}, "range_in_decades": 1.6, "H's_rate_over_D's": 1.7}}}, {"hop": "H moves among the metals", "saddles_on_the_way": 1, "H_moves_Å": [2.15], "film's_change": {"furthest_move": "O by 2.24 Å", "move_over_0.5_Å": "3 O, 1 Ga and 1 In", "bonds_broken": "6 In–O", "bonds_made": "4 In–O and 1 Ga–O"}, "saddle": {"its_unstable_mode_moves_most": "O", "hydrogen": [{"nearest_O_Å": 2.009, "its_metals": "In at 1.72 Å (6 O)", "Bader_charge_e": -0.3}], "moving_O's_metals": "Ga at 1.78 Å (4 O), Ga at 1.79 Å (4 O)", "atoms_within_3.5_Å_of_the_moving_O_xyz": "O 0.00 0.00 0.00; Ga 1.35 0.52 -1.04; Ga -1.26 1.01 0.75; H -1.41 -1.43 0.02; O 1.20 2.30 -1.21; O 2.81 -0.43 -0.37; In -2.16 0.00 -1.94; O -1.96 0.09 2.20; O -2.69 1.39 -0.45; O -0.72 1.24 -2.92; O 1.73 -0.20 -2.76; O -1.22 2.77 1.21", "imaginary_wavenumber_cm⁻¹": 151}, "end": {"hydrogen_is": "H on metal", "hydrogen": [{"nearest_O_Å": 2.24, "its_metals": "In at 1.71 Å (4 O), In at 2.44 Å (6 O)", "Bader_charge_e": -0.34}]}, "end_over_the_start_eV": {"r²SCAN": 1.24, "HSE06": 0.99, "DD-PBE0": 0.99, "HISS": 0.87, "HSE06, relaxed": 1.0}, "barrier_eV": {"r²SCAN": 1.6, "HSE06": 1.4, "DD-PBE0": 1.4, "HISS": 1.35, "HSE06, relaxed": 1.38}, "barrier's_range_across_methods": {"eV": 0.24, "percent_of_their_mean": 17}, "zero-point_change_eV": 0.02, "rates": {"100 °C": {"prefactor_THz": 12.0, "log10_of_the_rate_per_second": {"r²SCAN": -8.5, "HSE06": -5.8, "DD-PBE0": -5.9, "HISS": -5.2, "HSE06, relaxed": -5.6}, "range_in_decades": 3.3, "H's_rate_over_D's": 1.1}, "250 °C": {"prefactor_THz": 14.0, "log10_of_the_rate_per_second": {"r²SCAN": -2.2, "HSE06": -0.3, "DD-PBE0": -0.4, "HISS": 0.1, "HSE06, relaxed": -0.2}, "range_in_decades": 2.3, "H's_rate_over_D's": 1.1}, "400 °C": {"prefactor_THz": 15.0, "log10_of_the_rate_per_second": {"r²SCAN": 1.2, "HSE06": 2.7, "DD-PBE0": 2.7, "HISS": 3.0, "HSE06, relaxed": 2.8}, "range_in_decades": 1.8, "H's_rate_over_D's": 1.1}}}]}], "note_on_the_runs": "A run of rough relaxations has up to four, with the time of all and the steps of the longest.", "run_times": ["rough r²SCAN relaxations of a search, in our DFT code, 9 runs (180 atoms): 282 to 580 s each on 8 vCPUs (AMD EPYC, Intel Xeon).", "rough r²SCAN bands, with their saddles and descents, in our DFT code, 21 runs (180 atoms): 465 to 2,102 s each on 8 vCPUs (AMD EPYC, Intel Xeon).", "r²SCAN saddle search and single point, in our DFT code, 3 runs (180 atoms): 231 to 308 s each on 8 vCPUs (AMD EPYC).", "single points in HSE06, DD-PBE0, HISS, with the search for lower states, in our DFT code, 2 runs (180 atoms): 46 s each on one H100.", "HSE06 saddle search and single point, in our DFT code, 2 runs (180 atoms): 32 to 34 s each on one H100.", "r²SCAN relaxation and single point, in our DFT code, 3 runs (180 atoms): 217 to 571 s each on 8 vCPUs (AMD EPYC, Intel Xeon).", "single points in HSE06, DD-PBE0, HISS, with the search for lower states, in our DFT code, 4 runs (180 atoms): 1,039 to 1,370 s each on 16 vCPUs (AMD EPYC, Intel Xeon).", "HSE06 relaxation and single point, in our DFT code, 3 runs (180 atoms): 508 to 798 s each on 16 vCPUs (AMD EPYC, Intel Xeon).", "the whole cell's rough r²SCAN force constants, by finite differences, in our DFT code, 4 runs (180 atoms): 13,787 to 23,747 s each on 4 vCPUs (AMD EPYC, Intel Xeon).", "HSE06 saddle search and single point, in our DFT code (180 atoms): 1,023 s on 16 vCPUs (Intel Xeon)."]}